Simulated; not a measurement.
{"material": "P2/c GdTaO₄(001) on Pbca HfO₂(010)", "family": "junctions of semiconductors and insulators", "design": {"substrate": "HfO2 Pbca", "film": "GdTaO4", "fit": 1}, "method": "One abrupt interface between two stoichiometric slabs in vacuum, at 0 K, with the film strained to the substrate. Indices are on the axes of each space group's standard setting. Each crystal was relaxed beforehand in r²SCAN+rVV10 in VASP. The learned potential PET-MAD ranked its faces and endings, and with D3 chose the arrangement, and but for magnetic metals and some other magnets set the film's thinning and inner displacements and each slab's far face, which DFT holds as they are. r²SCAN+rVV10 in our DFT code (PAW, 480 eV, dipole correction) relaxed up to 6 Å on each side of the interface, and the same atoms of each slab alone, for up to three pairs of endings. The values are those of the pair with the highest work of separation less the cost of its two cuts, which is the potential's less what the bare slabs gain in DFT. Band edges are those of the unstrained bulk crystals in HSE06, plus any spin–orbit shift from r²SCAN in VASP, lined up by the atoms' potentials in each slab's middle, and followed to the interface along any field there.", "check_against_measurements": {"summary": "The valence offsets were compared with published measurements on 103 pairs, whatever face was measured, and the conduction offsets on 40, many of them derived from measured gaps. They were 0.91 and 0.93 eV off (root mean square). Half of the valence offsets were within 0.38 eV, but 19 missed by over 1 eV, and the worst by 3.9 eV. Sorted afterwards, those with a face that is said to be made neutral by a partly filled plane, or with a warning of a field, did no better than predicting no change, and those with a gap of over 6 eV were about 1.2 eV off. The work and the dipole are unchecked. About a fifth of the library was added after this comparison: most of its magnets, ordered alloys and semimetals, every crystal of over 24 atoms, and those with Pr, Nd or a noble gas.", "properties": {"valence offset": {"bar": "missed, with a mean error in a change of 0.92 eV, against a bar of 0.35 and 1.76 for predicting no change", "least_change_taken_as_resolved": "0.95 eV"}, "conduction offset": {"bar": "missed, with a mean error in a change of 0.70 eV, against a bar of 0.35 and 1.42 for predicting no change", "least_change_taken_as_resolved": "0.95 eV"}}}, "known_limit": "Where our DFT code holds a lanthanide's 4f shell in the core, it uses pslibrary's PAW files with an added f projector. That projector was set by agreement with VASP, so a repeat in VASP isn't wholly independent.", "warnings": ["The 4f electrons of Gd are held in the core, as for a trivalent atom, by pslibrary's PAW files with an added f projector that was set by agreement with VASP.", "Nothing tests how far the two crystals would react in time, or whether this interface could be grown. Other faces, endings or oxygen contents can give very different values."], "caution": "Some of these results are doubtful; see the notes after them.", "substrate": {"formula": "HfO2", "space_group": "Pbca", "lattice_lengths_A": [5.037, 9.968, 5.214], "face": "(010)", "cells_in_the_ending": 1, "outer_planes_before_relaxing": "O₂, Hf₂ at 0.9 Å, O₂ at 1.8 Å, O₂ at 2.3 Å", "on_the_relaxed_bare_face": "each element's outermost atom lies at a depth of 0.0 Å for O and 1.0 Å for Hf", "hse06_gap_eV": 6.01, "r2scan_rvv10_gap_without_spin_orbit_coupling_eV": 4.88, "spin_orbit_coupling_included": true, "bare_ionisation_energy_eV": 8.65, "bare_electron_affinity_eV": 2.64}, "film": {"formula": "GdTaO4", "space_group": "P2/c", "lattice_lengths_A": [5.141, 5.462, 5.326], "face": "(001)", "cells_in_the_ending": 1, "outer_planes_before_relaxing": "O, O at 0.5 Å, GdTa at 1.3 Å, O at 2.1 Å (the cut goes through a plane of O₂, and leaves it partly filled, with O)", "on_the_relaxed_bare_face": "each element's outermost atom lies at a depth of 0.0 Å for O, 1.0 Å for Gd and 1.1 Å for Ta", "note": "The lattice lengths are the unstrained crystal's, and the bare levels the strained film's.", "hse06_gap_eV": 5.6, "r2scan_rvv10_gap_without_spin_orbit_coupling_eV": 4.54, "spin_orbit_coupling_included": true, "bare_ionisation_energy_eV": 8.36, "bare_electron_affinity_eV": 2.76}, "fit": "1 cell of GdTaO₄(001) on 1 of HfO₂(010), with [100] along [100], in 26.3 Å² and 90 atoms; the film is strained by −2.0% and −4.5% in the plane and +2.5% along its normal", "values": {"valence_offset_eV": 0.22, "conduction_offset_eV": -0.18, "work_of_separation_J_per_m2": 2.98, "shortest_distance_across_A": 2.02, "interface_dipole_eV": -0.07, "alignment": "straddling (type I), with the lower conduction edge in GdTaO₄ and the higher valence edge in GdTaO₄"}, "standard_errors": {}, "definitions": {"valence_offset_eV": "The film's valence edge less the substrate's.", "conduction_offset_eV": "The film's conduction edge less the substrate's.", "work_of_separation_J_per_m2": "The energy to part the interface into two relaxed slabs, with the film still strained.", "shortest_distance_across_A": "The shortest distance between an atom of the substrate and one of the film.", "interface_dipole_eV": "How far joining raises the film's levels against the substrate's, from where a common vacuum level puts them."}, "search": ["the learned potential PET-MAD, with D3's dispersion, relaxed 32 placings, and has a work of separation of 2.96 J/m² for this one", "HfO₂ ends, before relaxing and in one cell of its face, in O₂, Hf₂ at 0.9 Å, O₂ at 1.8 Å, O₂ at 2.3 Å", "GdTaO₄ ends, before relaxing and in one cell of its face, in O, O at 0.5 Å, GdTa at 1.3 Å, O at 2.1 Å (the cut goes through a plane of O₂, and leaves it partly filled, with O)", "the potential has no spin, and was given Y in place of Gd"], "other_endings": [], "bonding": "shortest distance across 2.02 Å (O–Hf, the film's atom first); contacts within 1.17 times their covalent radii and 0.7 Å of both atoms' shortest: O–Hf 7.6 per nm² at 2.02–2.08 Å, Gd–O 7.6 per nm² at 2.23–2.48 Å, Ta–O 3.8 per nm² at 2.32 Å", "structure": {"cell_A": [[5.037, 0.0, 0.0], [0.0, 5.214, 0.0], [0.0, 0.0, 51.2]], "symbols": "O O Hf Hf O O O O Hf Hf O O O O Hf Hf O O O O Hf Hf O O O O Hf Hf O O O O Hf Hf O O O O Hf Hf O O O O Hf Hf O O O O Gd Ta O O O O Gd Ta O O O O Gd Ta O O O O Gd Ta O O O O Gd Ta O O O O Gd Ta O O O O Gd Ta O O", "substrate_atoms": 48, "positions_from_the_learned_potential_A": [[4.57, 4.41, 6.51], [2.06, 3.42, 6.51], [3.69, 2.94, 7.51], [1.17, 4.88, 7.51], [2.49, 1.2, 8.32], [5.0, 1.41, 8.32], [2.56, 3.92, 8.93], [0.04, 3.9, 8.93], [1.27, 2.38, 9.77], [3.79, 0.23, 9.77], [0.63, 0.66, 10.71], [3.15, 1.95, 10.71], [3.17, 4.57, 11.53], [0.65, 3.25, 11.53], [3.81, 2.79, 12.47], [1.29, 5.03, 12.47], [5.02, 1.24, 13.38], [2.51, 1.36, 13.38], [0.01, 3.97, 13.85], [2.53, 3.85, 13.85], [1.23, 2.42, 14.77], [3.75, 0.18, 14.77], [1.86, 0.64, 15.7], [4.37, 1.96, 15.7], [4.37, 4.57, 16.52], [1.86, 3.25, 16.52], [3.75, 2.79, 17.45], [1.23, 5.03, 17.45], [2.53, 1.24, 18.37], [0.01, 1.36, 18.37], [2.51, 3.97, 18.84], [5.02, 3.85, 18.84], [1.29, 2.42, 19.75], [3.81, 0.18, 19.75], [0.65, 0.64, 20.67], [3.16, 1.95, 20.72], [3.17, 4.55, 21.5], [0.64, 3.25, 21.5], [3.8, 2.79, 22.47], [1.29, 5.01, 22.42], [0.0, 1.24, 23.31], [2.5, 1.34, 23.4], [0.02, 4.0, 23.82], [2.51, 3.86, 23.85], [1.22, 2.38, 24.79], [3.74, 0.2, 24.69], [1.96, 0.73, 25.93], [4.4, 2.07, 25.55], [3.41, 0.5, 44.69], [1.43, 3.37, 44.6], [5.03, 1.83, 43.68], [2.51, 4.52, 43.64], [3.84, 3.42, 42.88], [1.2, 0.28, 42.58], [3.64, 0.74, 42.05], [1.26, 2.82, 41.88], [4.87, 4.36, 40.98], [2.35, 1.61, 40.96], [3.5, 2.79, 40.12], [1.03, 0.78, 39.79], [3.4, 0.25, 39.45], [0.94, 3.46, 39.12], [4.61, 1.87, 38.29], [2.09, 4.65, 38.28], [3.24, 3.47, 37.45], [0.77, 0.19, 37.05], [3.11, 0.79, 36.81], [0.64, 2.73, 36.41], [4.31, 4.33, 35.57], [1.79, 1.54, 35.58], [2.94, 2.73, 34.74], [0.46, 0.79, 34.34], [2.81, 0.19, 34.1], [0.34, 3.46, 33.7], [4.0, 1.87, 32.86], [1.48, 4.65, 32.86], [2.64, 3.47, 32.03], [0.16, 0.22, 31.66], [2.52, 0.8, 31.38], [0.09, 2.75, 31.07], [3.76, 4.33, 30.2], [1.21, 1.59, 30.17], [2.44, 2.72, 29.34], [4.96, 0.71, 28.99], [2.3, 0.18, 28.69], [4.99, 3.31, 28.48], [3.49, 1.81, 27.54], [0.96, 4.57, 27.53], [1.9, 3.28, 26.54], [4.44, 4.98, 26.55]], "relaxed_positions_A": [[4.57, 4.41, 6.51], [2.06, 3.42, 6.51], [3.69, 2.94, 7.51], [1.17, 4.88, 7.51], [2.49, 1.2, 8.32], [5.0, 1.41, 8.32], [2.56, 3.92, 8.93], [0.04, 3.9, 8.93], [1.27, 2.38, 9.77], [3.79, 0.23, 9.77], [0.63, 0.66, 10.71], [3.15, 1.95, 10.71], [3.17, 4.57, 11.53], [0.65, 3.25, 11.53], [3.81, 2.79, 12.47], [1.29, 5.03, 12.47], [5.02, 1.24, 13.38], [2.51, 1.36, 13.38], [0.01, 3.97, 13.85], [2.53, 3.85, 13.85], [1.23, 2.42, 14.77], [3.75, 0.18, 14.77], [1.86, 0.64, 15.7], [4.37, 1.96, 15.7], [4.37, 4.57, 16.52], [1.86, 3.25, 16.52], [3.75, 2.79, 17.45], [1.23, 5.03, 17.45], [2.53, 1.24, 18.37], [0.01, 1.36, 18.37], [2.51, 3.97, 18.84], [5.02, 3.85, 18.84], [1.29, 2.42, 19.75], [3.81, 0.18, 19.75], [0.67, 0.63, 20.66], [3.17, 1.95, 20.71], [3.19, 4.56, 21.51], [0.65, 3.24, 21.5], [3.8, 2.79, 22.47], [1.29, 5.01, 22.41], [0.01, 1.24, 23.3], [2.49, 1.34, 23.39], [0.03, 4.0, 23.82], [2.52, 3.85, 23.84], [1.22, 2.38, 24.78], [3.75, 0.2, 24.69], [1.94, 0.73, 25.92], [4.39, 2.08, 25.5], [3.44, 0.5, 44.76], [1.46, 3.37, 44.66], [5.06, 1.83, 43.74], [2.53, 4.51, 43.7], [3.87, 3.42, 42.94], [1.23, 0.28, 42.64], [3.67, 0.74, 42.11], [1.28, 2.82, 41.94], [4.9, 4.36, 41.04], [2.38, 1.61, 41.03], [3.52, 2.79, 40.18], [1.06, 0.78, 39.86], [3.43, 0.25, 39.52], [0.97, 3.46, 39.18], [4.64, 1.86, 38.35], [2.12, 4.65, 38.35], [3.27, 3.47, 37.51], [0.79, 0.19, 37.11], [3.14, 0.79, 36.87], [0.67, 2.72, 36.47], [4.33, 4.32, 35.64], [1.82, 1.54, 35.64], [2.96, 2.72, 34.8], [0.49, 0.78, 34.4], [2.84, 0.19, 34.16], [0.36, 3.46, 33.76], [4.03, 1.86, 32.93], [1.51, 4.65, 32.93], [2.66, 3.47, 32.09], [0.19, 0.2, 31.71], [2.54, 0.79, 31.42], [0.13, 2.74, 31.1], [3.77, 4.33, 30.23], [1.23, 1.56, 30.2], [2.42, 2.72, 29.37], [4.97, 0.72, 29.0], [2.3, 0.17, 28.7], [4.99, 3.33, 28.47], [3.48, 1.82, 27.53], [0.96, 4.59, 27.53], [1.88, 3.29, 26.52], [4.42, 5.0, 26.55]], "largest_force_eV_per_A": 0.016}, "notes_on_the_results": {"warnings": ["In the slab of GdTaO₄, the elements' potentials have shifted from the bulk's by amounts that differ by 0.39 eV, and their mean places its edges.", "GdTaO₄'s bare levels, and so the dipole, are those of its partly filled plane, and may be far from a real surface's. So may the line-up, where the crystals hardly bond."]}, "run_times": ["structure search with the learned potential PET-MAD and D3 (90 atoms): 233 s on 16 vCPUs (AMD EPYC).", "r²SCAN+rVV10 potentials and edges of a bulk crystal in our DFT code (24 atoms): 12 s on 16 vCPUs (Intel Xeon).", "HSE06 band edges of a bulk crystal in our DFT code (24 atoms): 25 s on 60 vCPUs (AMD EPYC).", "r²SCAN+rVV10 potentials and edges of a bulk crystal in our DFT code (12 atoms): 5 s on 16 vCPUs (AMD EPYC).", "HSE06 band edges of a bulk crystal in our DFT code (12 atoms): 31 s on 16 vCPUs (AMD EPYC).", "r²SCAN+rVV10 relaxation of a slab in our DFT code, 2 runs (42 to 90 atoms): 83 to 1,097 s each on 16 vCPUs (AMD EPYC, Intel Xeon).", "r²SCAN+rVV10 single point of a slab in our DFT code, 2 runs (42 to 90 atoms): 23 to 267 s each on 16 vCPUs (AMD EPYC, Intel Xeon).", "r²SCAN+rVV10 relaxation of a slab in our DFT code (48 atoms): 94 s on 16 vCPUs (AMD EPYC).", "r²SCAN+rVV10 single point of a slab in our DFT code (48 atoms): 21 s on 16 vCPUs (AMD EPYC)."]}